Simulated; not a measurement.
{"formula": "Sc3Rh7As4", "space_group": "C2/m", "property": "Bader charges", "method": {"name": "r²SCAN, with Bader's analysis of the density", "program": "our DFT code", "known_error": "In our tests on over 100 crystals, our DFT code's and VASP's mean charges of an element differed by 0.01 e in the median, and by about 0.3 e at most, in perchlorates, where our DFT code's match a calculation with all the electrons."}, "notes": ["Sites are numbered by element in the order of the structure's list, and are given only where an element's atoms differ by 0.05 e or more.", "A Bader charge is not an oxidation state: in a salt it's usually smaller, and in an alloy it also counts how the atoms share the space.", "Our own script averages the atoms' charges, and gives any maximum of the density on a bond between two like atoms of a non-metal or metalloid to those atoms.", "Electrons between the atoms, as in an electride, count as an atom's unless the density has a maximum there."], "values": {"mean_charges_e": {"Sc": 1.64, "Rh": -0.51, "As": -0.34}, "charges_of_unlike_sites_e": {"Rh1": -0.57, "Rh2": -0.49, "Rh3": -0.49, "Rh4": -0.52}, "mean_basin_volumes_Å3": {"Sc": 10.8, "Rh": 17.3, "As": 16.8}}, "structure": {"cell": {"a": 14.811, "b": 3.95, "c": 9.095, "beta": 123.83}, "sites": [["Sc", "2a", 0, 0, 0], ["Sc", "4i", 0.3344, 0, 0.3417], ["Rh", "2c", 0, 0, 0.5], ["Rh", "4i", 0.1671, 0, 0.4294], ["Rh", "4i", 0.3024, 0, 0.96], ["Rh", "4i", 0.4896, 0, 0.712], ["As", "4i", 0.1086, 0, 0.8311], ["As", "4i", 0.3331, 0, 0.7323]], "relaxed_in": "r²SCAN", "starting_structure": "a guess, made by putting other elements into another crystal's structure, and relaxing or resizing it with learned potentials"}, "ground_state": {"method": "r²SCAN", "program": "our DFT code", "energy_above_hull_meV_per_atom": 1, "magnetic_order": "none"}, "run_times": {"this_property": ["Our DFT code, r²SCAN single point with Bader charges (14 atoms, 432 k-points): 26 s on 16 vCPUs (AMD EPYC)."]}}